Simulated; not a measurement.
{"series": "Thermal ALD from Ru(CO)5 and AlH3(N(CH3)3)", "what_changes": "the film or its face", "about": "These values are gathered from the members' own records, and the series may have further members that aren't given here. A pair of members is compared in the methods that have both. The methods disagree on it if two put it in opposite orders, each by more than any stated margin, and it's otherwise too close to tell if one is within that margin. Signs are counted likewise. A percentage is null where the mean size is within the margin. Agreement between methods doesn't show that they're right.", "quantities": [{"quantity": "the lowest temperature at which the precursor by itself goes on depositing its metal, or a carbide, nitride, oxide or phosphide of it, in K", "methods_and_checks": ["Our own mean-field simulations of thermal ALD on one face of the film, every 25 °C from 50 to 650 °C, with rate constants from plane-wave DFT: rev-vdW-DF2's structures and vibrations, and each functional's single points. Doses are 10 Pa of the precursor for 2 s and 100 Pa of each co-reactant for 10 s. optB88-vdW is close kin to rev-vdW-DF2, and RPBE has no dispersion, which can give a molecule a false barrier to landing. The model has only the film's own surface and buries free carbon only where a quantity says so, so it can miss the decomposition that ends a real window. It assumes that by-products never return, so that an uphill cycle can run, that a dose of Si or B limits itself, and that just one layer of a compound film can react in a cycle, and mixes freely. It also assumes that H and a co-reactant's own species don't crowd the precursor's, though in DFT's layers they do. Many windows rest on that, so a note gives rev-vdW-DF2's value with shared crowding where it differs. Each cycle has its own list of steps, whose choice can change a carbon-bearing precursor's growth hundreds of times, and decide whether there is any. A full layer can jam, since a step's products need their whole size in it, which can give a false lack of growth. Growth can be very sensitive to those sizes: making one residue 7% smaller cut one cycle's a hundredfold, and giving fragments that differ only in H their own sizes, in place of one, moved some onsets by over 200 K, in several functionals alike. Growth counts as the film's where it's near its composition, the precursor doesn't go on depositing with its residues, and no one foreign solid stays favoured, with over one atom a nm² of its foreign elements on the face, through all the doses (in unlimited growth, the precursor's) of the last cycle, or of most of the last ones where they swing. One usually is after some dose, so a real film may be impure. Growth doesn't count as self-limited where a longer dose of the precursor, or of a co-reactant with Al or Zn, was found to raise the deposit steeply, to several layers. All four functionals put every checked deposition from a halide, a carbonyl or RuO4 too far uphill, by about half of its enthalpy's mean size, so a lack of growth, or etching, may be false even where they agree. This model missed our pass mark against published processes (70% of each outcome right, and temperatures within 50 K, better than guessing their median and 75% in order). So did an earlier version, whose cases guided its changes. It ran at its own doses, on flat faces, and is fitted to no case, but wasn't built blind to any. Growth counted, self-limited or not, at any temperature that the paper tried, unless one foreign solid stayed favoured. The figures are rev-vdW-DF2's. Its new cases are too few for a pass. Of 6 processes that grew the metal, it grew it in 3, but all of those are just old cases with one more dose. In 6 that grew an oxide or a nitride, it grew no metal, but nothing else either. For 7 precursors, its temperatures of decomposition were a mean 219 K from the published ones (42% of the absolute temperature; +162 K with its sign), or 120 K (23%; +40 K) if their carbon can become graphite, against 85 K for guessing their median. Many of the published ones are only upper bounds, and one is disputed. On the old cases, which are no test of the changes, it grew the metal in 19 of the 24 that did (RPBE in 4, and rev-vdW-DF2 in 2 if every adsorbate crowds every other), and wrongly in 3 of the 11 that didn't. It was off by 78 K (16%; +58 K) in 18 lowest reported temperatures of growth, against 47 K for guessing, and by 267 K (50%; +255 K) in 8 of decomposition, or 126 K (24%; +37 K) with graphite, against 86 K. Temperatures outside 50 to 650 °C count as those ends, and without graphite 9 of the 15 precursors didn't decompose below 650 °C. Most of the processes that grew the metal burn the ligands of Ru, Rh or Ir, and none confirms the model's growth from a chloride, or of a silicide or an aluminide. The model also missed our pass mark on published processes for Co, Cu, Ni, Pt, W and four nitrides, with no silicide or aluminide among them. They were listed beforehand, but the model was then changed after runs on closely related cycles, and a few weren't calculated. In rev-vdW-DF2 it grew the metal in 13 of 15 that did (7 if every adsorbate crowds every other, and 4 in RPBE), though two of those were only a Cu precursor's own decomposition. The count stayed at 13 until more of nitrogen's steps were added, which made it 14, but that came after these results had been seen, so the gain is no test. It grew the metal in just 2 of 12 more that had been set aside as poorer tests. It grew a conducting nitride in 2 of 10 that did, and only from 450 °C. Of 28 that gave an oxide, another nitride or nothing, it wrongly grew the conductor in 11 (4 with that crowding), and nothing in 14. With O₂ or O₃ as the only co-reactant, all 12 processes of Co, Cu, Ni and W really gave oxides, but it gave the metal in 7. It was off by a mean 122 K (23% of the absolute temperature; +89 K with its sign) in 11 lowest reported temperatures of growth, most of all on the nitrides, against 79 K for guessing their median. In 11 temperatures of decomposition, many only bounds and none on Cu or Ni, it was off by 264 K (51%; +264 K), or 135 K (26%; +84 K) with graphite, against 66 K. Those figures count as 650 °C the 2 that didn't grow below that, and the 7 that didn't decompose (1 with graphite)."], "members": [{"member": "RuAl(100)", "note": "Any metal from the precursor by itself grows at this compound face's rates, though it would soon cover the face, so such growth may be false. The precursor's carbon has no sink in the model's main runs, so any that stays shuts the face, and limits the growth by assumption. A lack of deposition by the precursor alone, or a window's upper end, is therefore no sign that it's stable. In the other limit, if its carbon can also become graphite with no barrier, which may be too easy, the precursor alone first goes on depositing at 425 °C in rev-vdW-DF2. Only bare C atoms and chains become graphite, so any other fragments can jam the face, and delay that by over 100 K.", "rev-vdW-DF2": 698.0, "r²SCAN+rVV10": 773.0, "optB88-vdW": 698.0, "RPBE": 798.0}, {"member": "RuAl(110)", "note": "Perhaps lower in RPBE. Any metal from the precursor by itself grows at this compound face's rates, though it would soon cover the face, so such growth may be false. The precursor's carbon has no sink in the model's main runs, so any that stays shuts the face, and limits the growth by assumption. A lack of deposition by the precursor alone, or a window's upper end, is therefore no sign that it's stable. In the other limit, if its carbon can also become graphite with no barrier, which may be too easy, the precursor alone first goes on depositing at 125 °C in rev-vdW-DF2. Only bare C atoms and chains become graphite, so any other fragments can jam the face, and delay that by over 100 K.", "rev-vdW-DF2": 398.0, "r²SCAN+rVV10": 423.0, "optB88-vdW": 373.0, "RPBE": 323.0}], "agreement": {"margin": 25.0, "all methods but RPBE": {"on_each_member's_sign": {"agree": 2, "disagree": 0}, "on_each_pair's_order": {"agree": 1, "disagree": 0}}, "all methods": {"on_each_member's_sign": {"agree": 2, "disagree": 0}, "on_each_pair's_order": {"agree": 1, "disagree": 0}}, "r²SCAN+rVV10 against rev-vdW-DF2": {"on_each_member's_sign": {"agree": 2, "disagree": 0}, "on_each_pair's_order": {"agree": 1, "disagree": 0}, "mean_difference": 50.0, "mean_absolute_difference_as_percent_of_the_mean_size": 9.1, "mean_absolute_difference_in_changes_between_members_as_percent_of_their_mean_size": 16.7}, "optB88-vdW against rev-vdW-DF2": {"on_each_member's_sign": {"agree": 2, "disagree": 0}, "on_each_pair's_order": {"agree": 1, "disagree": 0}, "mean_difference": -12.5, "mean_absolute_difference_as_percent_of_the_mean_size": 2.3, "mean_absolute_difference_in_changes_between_members_as_percent_of_their_mean_size": 8.3}, "RPBE against rev-vdW-DF2": {"on_each_member's_sign": {"agree": 2, "disagree": 0}, "on_each_pair's_order": {"agree": 1, "disagree": 0}, "mean_difference": 12.5, "mean_absolute_difference_as_percent_of_the_mean_size": 16.0, "mean_absolute_difference_in_changes_between_members_as_percent_of_their_mean_size": 58.3}}}, {"quantity": "the lowest temperature at which the precursor by itself goes on depositing if its carbon can also become graphite with no barrier, in K", "methods_and_checks": ["Our own mean-field simulations of thermal ALD on one face of the film, every 25 °C from 50 to 650 °C, with rate constants from plane-wave DFT: rev-vdW-DF2's structures and vibrations, and each functional's single points. Doses are 10 Pa of the precursor for 2 s and 100 Pa of each co-reactant for 10 s. optB88-vdW is close kin to rev-vdW-DF2, and RPBE has no dispersion, which can give a molecule a false barrier to landing. The model has only the film's own surface and buries free carbon only where a quantity says so, so it can miss the decomposition that ends a real window. It assumes that by-products never return, so that an uphill cycle can run, that a dose of Si or B limits itself, and that just one layer of a compound film can react in a cycle, and mixes freely. It also assumes that H and a co-reactant's own species don't crowd the precursor's, though in DFT's layers they do. Many windows rest on that, so a note gives rev-vdW-DF2's value with shared crowding where it differs. Each cycle has its own list of steps, whose choice can change a carbon-bearing precursor's growth hundreds of times, and decide whether there is any. A full layer can jam, since a step's products need their whole size in it, which can give a false lack of growth. Growth can be very sensitive to those sizes: making one residue 7% smaller cut one cycle's a hundredfold, and giving fragments that differ only in H their own sizes, in place of one, moved some onsets by over 200 K, in several functionals alike. Growth counts as the film's where it's near its composition, the precursor doesn't go on depositing with its residues, and no one foreign solid stays favoured, with over one atom a nm² of its foreign elements on the face, through all the doses (in unlimited growth, the precursor's) of the last cycle, or of most of the last ones where they swing. One usually is after some dose, so a real film may be impure. Growth doesn't count as self-limited where a longer dose of the precursor, or of a co-reactant with Al or Zn, was found to raise the deposit steeply, to several layers. All four functionals put every checked deposition from a halide, a carbonyl or RuO4 too far uphill, by about half of its enthalpy's mean size, so a lack of growth, or etching, may be false even where they agree. This model missed our pass mark against published processes (70% of each outcome right, and temperatures within 50 K, better than guessing their median and 75% in order). So did an earlier version, whose cases guided its changes. It ran at its own doses, on flat faces, and is fitted to no case, but wasn't built blind to any. Growth counted, self-limited or not, at any temperature that the paper tried, unless one foreign solid stayed favoured. The figures are rev-vdW-DF2's. Its new cases are too few for a pass. Of 6 processes that grew the metal, it grew it in 3, but all of those are just old cases with one more dose. In 6 that grew an oxide or a nitride, it grew no metal, but nothing else either. For 7 precursors, its temperatures of decomposition were a mean 219 K from the published ones (42% of the absolute temperature; +162 K with its sign), or 120 K (23%; +40 K) if their carbon can become graphite, against 85 K for guessing their median. Many of the published ones are only upper bounds, and one is disputed. On the old cases, which are no test of the changes, it grew the metal in 19 of the 24 that did (RPBE in 4, and rev-vdW-DF2 in 2 if every adsorbate crowds every other), and wrongly in 3 of the 11 that didn't. It was off by 78 K (16%; +58 K) in 18 lowest reported temperatures of growth, against 47 K for guessing, and by 267 K (50%; +255 K) in 8 of decomposition, or 126 K (24%; +37 K) with graphite, against 86 K. Temperatures outside 50 to 650 °C count as those ends, and without graphite 9 of the 15 precursors didn't decompose below 650 °C. Most of the processes that grew the metal burn the ligands of Ru, Rh or Ir, and none confirms the model's growth from a chloride, or of a silicide or an aluminide. The model also missed our pass mark on published processes for Co, Cu, Ni, Pt, W and four nitrides, with no silicide or aluminide among them. They were listed beforehand, but the model was then changed after runs on closely related cycles, and a few weren't calculated. In rev-vdW-DF2 it grew the metal in 13 of 15 that did (7 if every adsorbate crowds every other, and 4 in RPBE), though two of those were only a Cu precursor's own decomposition. The count stayed at 13 until more of nitrogen's steps were added, which made it 14, but that came after these results had been seen, so the gain is no test. It grew the metal in just 2 of 12 more that had been set aside as poorer tests. It grew a conducting nitride in 2 of 10 that did, and only from 450 °C. Of 28 that gave an oxide, another nitride or nothing, it wrongly grew the conductor in 11 (4 with that crowding), and nothing in 14. With O₂ or O₃ as the only co-reactant, all 12 processes of Co, Cu, Ni and W really gave oxides, but it gave the metal in 7. It was off by a mean 122 K (23% of the absolute temperature; +89 K with its sign) in 11 lowest reported temperatures of growth, most of all on the nitrides, against 79 K for guessing their median. In 11 temperatures of decomposition, many only bounds and none on Cu or Ni, it was off by 264 K (51%; +264 K), or 135 K (26%; +84 K) with graphite, against 66 K. Those figures count as 650 °C the 2 that didn't grow below that, and the 7 that didn't decompose (1 with graphite)."], "members": [{"member": "RuAl(100)", "note": "Any metal from the precursor by itself grows at this compound face's rates, though it would soon cover the face, so such growth may be false. The precursor's carbon has no sink in the model's main runs, so any that stays shuts the face, and limits the growth by assumption. A lack of deposition by the precursor alone, or a window's upper end, is therefore no sign that it's stable. In the other limit, if its carbon can also become graphite with no barrier, which may be too easy, the precursor alone first goes on depositing at 425 °C in rev-vdW-DF2. Only bare C atoms and chains become graphite, so any other fragments can jam the face, and delay that by over 100 K.", "rev-vdW-DF2": 698.0, "r²SCAN+rVV10": 773.0, "optB88-vdW": 698.0, "RPBE": 798.0}, {"member": "RuAl(110)", "note": "Perhaps lower in RPBE. Any metal from the precursor by itself grows at this compound face's rates, though it would soon cover the face, so such growth may be false. The precursor's carbon has no sink in the model's main runs, so any that stays shuts the face, and limits the growth by assumption. A lack of deposition by the precursor alone, or a window's upper end, is therefore no sign that it's stable. In the other limit, if its carbon can also become graphite with no barrier, which may be too easy, the precursor alone first goes on depositing at 125 °C in rev-vdW-DF2. Only bare C atoms and chains become graphite, so any other fragments can jam the face, and delay that by over 100 K.", "rev-vdW-DF2": 398.0, "r²SCAN+rVV10": 423.0, "optB88-vdW": 373.0, "RPBE": 323.0}], "agreement": {"margin": 25.0, "all methods but RPBE": {"on_each_member's_sign": {"agree": 2, "disagree": 0}, "on_each_pair's_order": {"agree": 1, "disagree": 0}}, "all methods": {"on_each_member's_sign": {"agree": 2, "disagree": 0}, "on_each_pair's_order": {"agree": 1, "disagree": 0}}, "r²SCAN+rVV10 against rev-vdW-DF2": {"on_each_member's_sign": {"agree": 2, "disagree": 0}, "on_each_pair's_order": {"agree": 1, "disagree": 0}, "mean_difference": 50.0, "mean_absolute_difference_as_percent_of_the_mean_size": 9.1, "mean_absolute_difference_in_changes_between_members_as_percent_of_their_mean_size": 16.7}, "optB88-vdW against rev-vdW-DF2": {"on_each_member's_sign": {"agree": 2, "disagree": 0}, "on_each_pair's_order": {"agree": 1, "disagree": 0}, "mean_difference": -12.5, "mean_absolute_difference_as_percent_of_the_mean_size": 2.3, "mean_absolute_difference_in_changes_between_members_as_percent_of_their_mean_size": 8.3}, "RPBE against rev-vdW-DF2": {"on_each_member's_sign": {"agree": 2, "disagree": 0}, "on_each_pair's_order": {"agree": 1, "disagree": 0}, "mean_difference": 12.5, "mean_absolute_difference_as_percent_of_the_mean_size": 16.0, "mean_absolute_difference_in_changes_between_members_as_percent_of_their_mean_size": 58.3}}}, {"quantity": "the width of the film's window of self-limited growth up to 400 °C, in K (25 for each temperature in it)", "methods_and_checks": ["Our own mean-field simulations of thermal ALD on one face of the film, every 25 °C from 50 to 650 °C, with rate constants from plane-wave DFT: rev-vdW-DF2's structures and vibrations, and each functional's single points. Doses are 10 Pa of the precursor for 2 s and 100 Pa of each co-reactant for 10 s. optB88-vdW is close kin to rev-vdW-DF2, and RPBE has no dispersion, which can give a molecule a false barrier to landing. The model has only the film's own surface and buries free carbon only where a quantity says so, so it can miss the decomposition that ends a real window. It assumes that by-products never return, so that an uphill cycle can run, that a dose of Si or B limits itself, and that just one layer of a compound film can react in a cycle, and mixes freely. It also assumes that H and a co-reactant's own species don't crowd the precursor's, though in DFT's layers they do. Many windows rest on that, so a note gives rev-vdW-DF2's value with shared crowding where it differs. Each cycle has its own list of steps, whose choice can change a carbon-bearing precursor's growth hundreds of times, and decide whether there is any. A full layer can jam, since a step's products need their whole size in it, which can give a false lack of growth. Growth can be very sensitive to those sizes: making one residue 7% smaller cut one cycle's a hundredfold, and giving fragments that differ only in H their own sizes, in place of one, moved some onsets by over 200 K, in several functionals alike. Growth counts as the film's where it's near its composition, the precursor doesn't go on depositing with its residues, and no one foreign solid stays favoured, with over one atom a nm² of its foreign elements on the face, through all the doses (in unlimited growth, the precursor's) of the last cycle, or of most of the last ones where they swing. One usually is after some dose, so a real film may be impure. Growth doesn't count as self-limited where a longer dose of the precursor, or of a co-reactant with Al or Zn, was found to raise the deposit steeply, to several layers. All four functionals put every checked deposition from a halide, a carbonyl or RuO4 too far uphill, by about half of its enthalpy's mean size, so a lack of growth, or etching, may be false even where they agree. This model missed our pass mark against published processes (70% of each outcome right, and temperatures within 50 K, better than guessing their median and 75% in order). So did an earlier version, whose cases guided its changes. It ran at its own doses, on flat faces, and is fitted to no case, but wasn't built blind to any. Growth counted, self-limited or not, at any temperature that the paper tried, unless one foreign solid stayed favoured. The figures are rev-vdW-DF2's. Its new cases are too few for a pass. Of 6 processes that grew the metal, it grew it in 3, but all of those are just old cases with one more dose. In 6 that grew an oxide or a nitride, it grew no metal, but nothing else either. For 7 precursors, its temperatures of decomposition were a mean 219 K from the published ones (42% of the absolute temperature; +162 K with its sign), or 120 K (23%; +40 K) if their carbon can become graphite, against 85 K for guessing their median. Many of the published ones are only upper bounds, and one is disputed. On the old cases, which are no test of the changes, it grew the metal in 19 of the 24 that did (RPBE in 4, and rev-vdW-DF2 in 2 if every adsorbate crowds every other), and wrongly in 3 of the 11 that didn't. It was off by 78 K (16%; +58 K) in 18 lowest reported temperatures of growth, against 47 K for guessing, and by 267 K (50%; +255 K) in 8 of decomposition, or 126 K (24%; +37 K) with graphite, against 86 K. Temperatures outside 50 to 650 °C count as those ends, and without graphite 9 of the 15 precursors didn't decompose below 650 °C. Most of the processes that grew the metal burn the ligands of Ru, Rh or Ir, and none confirms the model's growth from a chloride, or of a silicide or an aluminide. The model also missed our pass mark on published processes for Co, Cu, Ni, Pt, W and four nitrides, with no silicide or aluminide among them. They were listed beforehand, but the model was then changed after runs on closely related cycles, and a few weren't calculated. In rev-vdW-DF2 it grew the metal in 13 of 15 that did (7 if every adsorbate crowds every other, and 4 in RPBE), though two of those were only a Cu precursor's own decomposition. The count stayed at 13 until more of nitrogen's steps were added, which made it 14, but that came after these results had been seen, so the gain is no test. It grew the metal in just 2 of 12 more that had been set aside as poorer tests. It grew a conducting nitride in 2 of 10 that did, and only from 450 °C. Of 28 that gave an oxide, another nitride or nothing, it wrongly grew the conductor in 11 (4 with that crowding), and nothing in 14. With O₂ or O₃ as the only co-reactant, all 12 processes of Co, Cu, Ni and W really gave oxides, but it gave the metal in 7. It was off by a mean 122 K (23% of the absolute temperature; +89 K with its sign) in 11 lowest reported temperatures of growth, most of all on the nitrides, against 79 K for guessing their median. In 11 temperatures of decomposition, many only bounds and none on Cu or Ni, it was off by 264 K (51%; +264 K), or 135 K (26%; +84 K) with graphite, against 66 K. Those figures count as 650 °C the 2 that didn't grow below that, and the 7 that didn't decompose (1 with graphite)."], "members": [{"member": "RuAl(100)", "note": "Any metal from the precursor by itself grows at this compound face's rates, though it would soon cover the face, so such growth may be false. The precursor's carbon has no sink in the model's main runs, so any that stays shuts the face, and limits the growth by assumption. A lack of deposition by the precursor alone, or a window's upper end, is therefore no sign that it's stable. In the other limit, if its carbon can also become graphite with no barrier, which may be too easy, the precursor alone first goes on depositing at 425 °C in rev-vdW-DF2. Only bare C atoms and chains become graphite, so any other fragments can jam the face, and delay that by over 100 K. No calculated solid limits how fast AlH3 can leave, so that volatility is assumed.", "rev-vdW-DF2": 0.0, "r²SCAN+rVV10": 0.0, "optB88-vdW": 0.0, "RPBE": 0.0}, {"member": "RuAl(110)", "note": "Any metal from the precursor by itself grows at this compound face's rates, though it would soon cover the face, so such growth may be false. The precursor's carbon has no sink in the model's main runs, so any that stays shuts the face, and limits the growth by assumption. A lack of deposition by the precursor alone, or a window's upper end, is therefore no sign that it's stable. In the other limit, if its carbon can also become graphite with no barrier, which may be too easy, the precursor alone first goes on depositing at 125 °C in rev-vdW-DF2. Only bare C atoms and chains become graphite, so any other fragments can jam the face, and delay that by over 100 K.", "rev-vdW-DF2": 0.0, "r²SCAN+rVV10": 0.0, "optB88-vdW": 0.0, "RPBE": 0.0}], "agreement": {"margin": 25.0, "all methods but RPBE": {"on_each_member's_sign": {"agree": 0, "disagree": 0, "too_close_to_tell": 2}, "on_each_pair's_order": {"agree": 0, "disagree": 0, "too_close_to_tell": 1}}, "all methods": {"on_each_member's_sign": {"agree": 0, "disagree": 0, "too_close_to_tell": 2}, "on_each_pair's_order": {"agree": 0, "disagree": 0, "too_close_to_tell": 1}}, "r²SCAN+rVV10 against rev-vdW-DF2": {"on_each_member's_sign": {"agree": 0, "disagree": 0, "too_close_to_tell": 2}, "on_each_pair's_order": {"agree": 0, "disagree": 0, "too_close_to_tell": 1}, "mean_difference": 0.0, "mean_absolute_difference_as_percent_of_the_mean_size": null, "mean_absolute_difference_in_changes_between_members_as_percent_of_their_mean_size": null}, "optB88-vdW against rev-vdW-DF2": {"on_each_member's_sign": {"agree": 0, "disagree": 0, "too_close_to_tell": 2}, "on_each_pair's_order": {"agree": 0, "disagree": 0, "too_close_to_tell": 1}, "mean_difference": 0.0, "mean_absolute_difference_as_percent_of_the_mean_size": null, "mean_absolute_difference_in_changes_between_members_as_percent_of_their_mean_size": null}, "RPBE against rev-vdW-DF2": {"on_each_member's_sign": {"agree": 0, "disagree": 0, "too_close_to_tell": 2}, "on_each_pair's_order": {"agree": 0, "disagree": 0, "too_close_to_tell": 1}, "mean_difference": 0.0, "mean_absolute_difference_as_percent_of_the_mean_size": null, "mean_absolute_difference_in_changes_between_members_as_percent_of_their_mean_size": null}}}]}